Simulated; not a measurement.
{"formula": "IrAl2", "space_group": "Cmcm", "property": "Bader charges", "method": {"name": "r²SCAN, with Bader's analysis of the density", "program": "our DFT code", "known_error": "In our tests on over 100 crystals, our DFT code's and VASP's mean charges of an element differed by 0.01 e in the median, and by about 0.3 e at most, in perchlorates, where our DFT code's match a calculation with all the electrons."}, "notes": ["Sites are numbered by element in the order of the structure's list, and are given only where an element's atoms differ by 0.05 e or more.", "A Bader charge is not an oxidation state: in a salt it's usually smaller, and in an alloy it also counts how the atoms share the space.", "Our own script averages the atoms' charges, and gives any maximum of the density on a bond between two like atoms of a non-metal or metalloid to those atoms.", "Electrons between the atoms, as in an electride, count as an atom's unless the density has a maximum there.", "The values leave out spin–orbit coupling."], "values": {"mean_charges_e": {"Ir": -4.01, "Al": 2.0}, "charges_of_unlike_sites_e": {"Ir1": -4.34, "Ir2": -3.84, "Al1": 2.01, "Al2": 1.92, "Al3": 2.06, "Al4": 1.98}, "mean_basin_volumes_Å3": {"Ir": 33.2, "Al": 6.0}}, "structure": {"cell": {"a": 3.926, "b": 12.952, "c": 10.687}, "sites": [["Ir", "4c", 0, 0.1453, 0.25], ["Ir", "8f", 0, 0.3589, 0.1215], ["Al", "4c", 0, 0.761, 0.25], ["Al", "4c", 0, 0.957, 0.25], ["Al", "8f", 0, 0.1793, 0.0149], ["Al", "8f", 0, 0.441, 0.6075]], "relaxed_in": "r²SCAN", "starting_structure": "a guess, made by putting other elements into another crystal's structure, and relaxing or resizing it with learned potentials"}, "ground_state": {"method": "r²SCAN", "program": "our DFT code", "energy_above_hull_meV_per_atom": 0, "magnetic_order": "none"}, "run_times": {"this_property": ["Our DFT code, r²SCAN single point with Bader charges (18 atoms, 432 k-points): 21 s on 16 vCPUs (AMD EPYC)."]}}